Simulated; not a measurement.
{"series": "Paramagnetic pairs with O on a site of C in diamond, at the charge 0", "what_changes": "its partner (a small v is a vacancy)", "about": "These values are gathered from the members' own records, and the series may have further members that aren't given here. A pair of members is compared in the methods that have both. The methods disagree on it if two put it in opposite orders, each by more than any stated margin, and it's otherwise too close to tell if one is within that margin. Signs are counted likewise. A percentage is null where the mean size is within the margin. Agreement between methods doesn't show that they're right.", "quantities": [{"quantity": "the principal hyperfine coupling of ¹³C, for the shell and along the axis where it's largest in HSE06, in MHz", "methods_and_checks": ["These are calculated by DFT in VASP, in HSE06, a dielectric-dependent PBE0, r²SCAN and PBEsol, all at HSE06's static structure, with no spin–orbit coupling. Even in the hybrids, a small isotropic part can be off by tens of per cent or more for that reason, as each record's tests on radicals show. Each cell has one k-point. For the same spin density a coupling goes as 1/S. Against measured couplings, HSE06's median error in size was 7% for nuclei other than transition-metal guests' own, which passed our check, and 39% for those, which missed it: d³ and d⁵ ions were too small, and the d⁷ and d⁸ ions of Co, Ni and Cu too large."], "members": [{"member": "Al_C, S = 1/2", "HSE06": 302.0, "DD-PBE0": 288.0, "r²SCAN": 355.0, "PBEsol": 242.0}, {"member": "B_C, S = 1/2", "HSE06": 316.0, "DD-PBE0": 302.0, "r²SCAN": 368.0, "PBEsol": 253.0}, {"member": "Mg_C, S = 1", "note": "another state is close", "HSE06": 150.0, "DD-PBE0": 143.0, "r²SCAN": 176.0, "PBEsol": 121.0}, {"member": "N_C, S = 1/2", "HSE06": 331.0, "DD-PBE0": 316.0, "r²SCAN": 380.0, "PBEsol": 267.0}, {"member": "v_C, S = 1", "HSE06": 190.0, "DD-PBE0": 184.0, "r²SCAN": 204.0, "PBEsol": 164.0}], "agreement": {"margin": 1.0, "all methods": {"on_each_member's_sign": {"agree": 5, "disagree": 0}, "on_each_pair's_order": {"agree": 10, "disagree": 0}}, "DD-PBE0 against HSE06": {"on_each_member's_sign": {"agree": 5, "disagree": 0}, "on_each_pair's_order": {"agree": 10, "disagree": 0}, "mean_difference": -11.2, "mean_absolute_difference_as_percent_of_the_mean_size": 4.3, "mean_absolute_difference_in_changes_between_members_as_percent_of_their_mean_size": 5.1}, "r²SCAN against HSE06": {"on_each_member's_sign": {"agree": 5, "disagree": 0}, "on_each_pair's_order": {"agree": 10, "disagree": 0}, "mean_difference": 38.8, "mean_absolute_difference_as_percent_of_the_mean_size": 15.1, "mean_absolute_difference_in_changes_between_members_as_percent_of_their_mean_size": 21.3}, "PBEsol against HSE06": {"on_each_member's_sign": {"agree": 5, "disagree": 0}, "on_each_pair's_order": {"agree": 10, "disagree": 0}, "mean_difference": -48.4, "mean_absolute_difference_as_percent_of_the_mean_size": 18.8, "mean_absolute_difference_in_changes_between_members_as_percent_of_their_mean_size": 22.5}}}]}